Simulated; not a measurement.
{"material": "P2₁/c La₂SiO₅(10-1) on Fm-3m ZrO₂(110)", "family": "junctions of semiconductors and insulators", "design": {"substrate": "ZrO2 Fm-3m", "film": "La2SiO5", "fit": 1}, "method": "One abrupt interface between two stoichiometric slabs in vacuum, at 0 K, with the film strained to the substrate. Indices are on the axes of each space group's standard setting. Each crystal was relaxed beforehand in r²SCAN+rVV10 in VASP. The learned potential PET-MAD ranked its faces and endings, and with D3 chose the arrangement, and but for magnetic metals and some other magnets set the film's thinning and inner displacements and each slab's far face, which DFT holds as they are. r²SCAN+rVV10 in our DFT code (PAW, 480 eV, dipole correction) relaxed up to 6 Å on each side of the interface, and the same atoms of each slab alone, for up to three pairs of endings. The values are those of the pair with the highest work of separation less the cost of its two cuts, which is the potential's less what the bare slabs gain in DFT. Band edges are those of the unstrained bulk crystals in HSE06, plus any spin–orbit shift from r²SCAN in VASP, lined up by the atoms' potentials in each slab's middle, and followed to the interface along any field there.", "check_against_measurements": {"summary": "The valence offsets were compared with published measurements on 103 pairs, whatever face was measured, and the conduction offsets on 40, many of them derived from measured gaps. They were 0.91 and 0.93 eV off (root mean square). Half of the valence offsets were within 0.38 eV, but 19 missed by over 1 eV, and the worst by 3.9 eV. Sorted afterwards, those with a face that is said to be made neutral by a partly filled plane, or with a warning of a field, did no better than predicting no change, and those with a gap of over 6 eV were about 1.2 eV off. The work and the dipole are unchecked. About a fifth of the library was added after this comparison: most of its magnets, ordered alloys and semimetals, every crystal of over 24 atoms, and those with Pr, Nd or a noble gas.", "properties": {"valence offset": {"bar": "missed, with a mean error in a change of 0.92 eV, against a bar of 0.35 and 1.76 for predicting no change", "least_change_taken_as_resolved": "0.95 eV"}, "conduction offset": {"bar": "missed, with a mean error in a change of 0.70 eV, against a bar of 0.35 and 1.42 for predicting no change", "least_change_taken_as_resolved": "0.95 eV"}}}, "known_limit": "Our DFT code often warns that a k-mesh, which is shifted off Γ, lacks the crystal's symmetry. For 107 bulk crystals with that warning, the HSE06 gaps were within 0.1 eV of VASP's. Its effect on the slabs is untested.", "warnings": ["Only those faces of La₂SiO₅ that have small cells were tried, so it may have one of lower energy.", "Nothing tests how far the two crystals would react in time, or whether this interface could be grown. Other faces, endings or oxygen contents can give very different values."], "caution": "Some of these results are doubtful; see the notes after them.", "substrate": {"formula": "ZrO2", "space_group": "Fm-3m", "lattice_lengths_A": [5.081, 5.081, 5.081], "face": "(110)", "cells_in_the_ending": 1, "outer_planes_before_relaxing": "ZrO₂, ZrO₂ at 1.8 Å", "on_the_relaxed_bare_face": "each element's outermost atom lies at a depth of 0.0 Å for O and 0.3 Å for Zr", "hse06_gap_eV": 5.0, "r2scan_rvv10_gap_without_spin_orbit_coupling_eV": 3.89, "spin_orbit_coupling_included": true, "bare_ionisation_energy_eV": 6.54, "bare_electron_affinity_eV": 1.54}, "film": {"formula": "La2SiO5", "space_group": "P2_1/c", "lattice_lengths_A": [9.279, 7.502, 7.012], "face": "(10-1)", "cells_in_the_ending": 1, "outer_planes_before_relaxing": "O₂, O₃ at 0.4 Å, La₂Si at 1.0 Å, La₂Si at 1.3 Å", "on_the_relaxed_bare_face": "each element's outermost atom lies at a depth of 0.0 Å for O, 0.8 Å for La and 1.1 Å for Si", "note": "The lattice lengths are the unstrained crystal's, and the bare levels the strained film's.", "hse06_gap_eV": 6.24, "r2scan_rvv10_gap_without_spin_orbit_coupling_eV": 5.07, "spin_orbit_coupling_included": true, "bare_ionisation_energy_eV": 6.91, "bare_electron_affinity_eV": 0.67}, "fit": "1 cell of La₂SiO₅(10-1) on 4 of ZrO₂(110), with [010] along [1-10], in 73.0 Å² and 228 atoms; the film is strained by +5.0% and −4.2% in the plane and −0.3% along its normal", "values": {"valence_offset_eV": -0.07, "conduction_offset_eV": 1.18, "work_of_separation_J_per_m2": 1.49, "shortest_distance_across_A": 2.02, "interface_dipole_eV": 0.31, "alignment": "between types I and II, as the two valence edges are nearly level"}, "standard_errors": {}, "definitions": {"valence_offset_eV": "The film's valence edge less the substrate's.", "conduction_offset_eV": "The film's conduction edge less the substrate's.", "work_of_separation_J_per_m2": "The energy to part the interface into two relaxed slabs, with the film still strained.", "shortest_distance_across_A": "The shortest distance between an atom of the substrate and one of the film.", "interface_dipole_eV": "How far joining raises the film's levels against the substrate's, from where a common vacuum level puts them."}, "search": ["the learned potential PET-MAD, with D3's dispersion, relaxed 32 placings, and has a work of separation of 1.59 J/m² for this one", "ZrO₂ ends, before relaxing and in one cell of its face, in ZrO₂, ZrO₂ at 1.8 Å", "La₂SiO₅ ends, before relaxing and in one cell of its face, in O₂, O₃ at 0.4 Å, La₂Si at 1.0 Å, La₂Si at 1.3 Å"], "other_endings": [], "bonding": "shortest distance across 2.02 Å (O–Zr, the film's atom first); contacts within 1.17 times their covalent radii and 0.7 Å of both atoms' shortest: O–Zr 5.5 per nm² at 2.02–2.47 Å, La–O 6.8 per nm² at 2.18–3.08 Å", "structure": {"cell_A": [[7.185, 0.0, 0.0], [0.0, 10.161, 0.0], [0.0, 0.0, 51.2]], "symbols": "Zr O O Zr O O Zr O O Zr O O Zr O O Zr O O Zr O O Zr O O Zr O O Zr O O Zr O O Zr O O Zr O O Zr O O Zr O O Zr O O Zr O O Zr O O Zr O O Zr O O Zr O O Zr O O Zr O O Zr O O Zr O O Zr O O Zr O O Zr O O Zr O O Zr O O Zr O O Zr O O Zr O O Zr O O Zr O O Zr O O Zr O O Zr O O Zr O O Zr O O Zr O O Zr O O Zr O O Zr O O O O O O O La La Si Si La La O O O O O O O O O O La La Si Si La La O O O O O O O O O O La La Si Si La La O O O O O O O O O O La La Si Si La La O O O O O O O O O O La La Si Si La La O O O O O O O O O O La La Si Si La La O O O O O", "substrate_atoms": 132, "positions_from_the_learned_potential_A": [[0.0, 10.16, 6.92], [1.8, 1.23, 6.66], [1.8, 3.86, 6.66], [1.8, 2.54, 8.31], [0.0, 3.8, 8.49], [0.0, 1.27, 8.49], [7.18, 0.0, 10.36], [1.8, 1.27, 10.29], [1.8, 3.82, 10.29], [1.8, 2.54, 12.07], [0.0, 3.81, 12.07], [0.0, 1.27, 12.07], [0.0, 0.0, 13.87], [1.8, 1.27, 13.87], [1.8, 3.81, 13.87], [1.8, 2.54, 15.67], [0.0, 3.81, 15.67], [0.0, 1.27, 15.67], [0.0, 0.0, 17.46], [1.8, 1.27, 17.46], [1.8, 3.81, 17.46], [1.8, 2.54, 19.26], [0.0, 3.81, 19.26], [0.0, 1.27, 19.26], [7.15, 10.16, 21.09], [1.85, 1.34, 21.0], [1.71, 3.88, 21.16], [1.69, 2.51, 22.79], [6.93, 3.68, 23.01], [0.16, 1.13, 22.91], [7.15, 9.88, 24.78], [0.51, 1.33, 25.67], [1.86, 3.7, 24.5], [0.0, 5.08, 6.92], [1.8, 6.31, 6.66], [1.8, 8.94, 6.66], [1.8, 7.62, 8.31], [0.0, 8.88, 8.49], [0.0, 6.35, 8.49], [7.18, 5.08, 10.36], [1.8, 6.35, 10.29], [1.8, 8.9, 10.29], [1.8, 7.62, 12.07], [0.0, 8.89, 12.07], [0.0, 6.35, 12.07], [0.0, 5.08, 13.87], [1.8, 6.35, 13.87], [1.8, 8.89, 13.87], [1.8, 7.62, 15.67], [0.0, 8.89, 15.67], [0.0, 6.35, 15.67], [0.0, 5.08, 17.46], [1.8, 6.35, 17.46], [1.8, 8.89, 17.46], [1.8, 7.62, 19.26], [0.0, 8.89, 19.26], [0.0, 6.35, 19.26], [7.15, 5.1, 20.98], [1.8, 6.45, 20.99], [1.79, 8.98, 21.16], [1.81, 7.68, 22.83], [7.09, 8.74, 22.84], [0.18, 6.26, 22.88], [0.24, 5.01, 24.52], [1.9, 6.25, 24.94], [1.87, 9.02, 24.51], [3.59, 10.16, 6.92], [5.39, 1.23, 6.66], [5.39, 3.86, 6.66], [5.39, 2.54, 8.31], [3.59, 3.8, 8.49], [3.59, 1.27, 8.49], [3.59, 0.0, 10.36], [5.39, 1.27, 10.29], [5.39, 3.82, 10.29], [5.39, 2.54, 12.07], [3.59, 3.81, 12.07], [3.59, 1.27, 12.07], [3.59, 0.0, 13.87], [5.39, 1.27, 13.87], [5.39, 3.81, 13.87], [5.39, 2.54, 15.67], [3.59, 3.81, 15.67], [3.59, 1.27, 15.67], [3.59, 0.0, 17.46], [5.39, 1.27, 17.46], [5.39, 3.81, 17.46], [5.39, 2.54, 19.26], [3.59, 3.81, 19.26], [3.59, 1.27, 19.26], [3.61, 10.16, 21.03], [5.28, 1.37, 21.27], [5.42, 3.97, 20.87], [5.3, 2.36, 23.19], [3.71, 3.72, 22.69], [3.25, 1.18, 23.2], [3.72, 9.91, 24.7], [5.38, 0.92, 24.55], [4.77, 3.51, 25.01], [3.59, 5.08, 6.92], [5.39, 6.31, 6.66], [5.39, 8.94, 6.66], [5.39, 7.62, 8.31], [3.59, 8.88, 8.49], [3.59, 6.35, 8.49], [3.59, 5.08, 10.36], [5.39, 6.35, 10.29], [5.39, 8.9, 10.29], [5.39, 7.62, 12.07], [3.59, 8.89, 12.07], [3.59, 6.35, 12.07], [3.59, 5.08, 13.87], [5.39, 6.35, 13.87], [5.39, 8.89, 13.87], [5.39, 7.62, 15.67], [3.59, 8.89, 15.67], [3.59, 6.35, 15.67], [3.59, 5.08, 17.46], [5.39, 6.35, 17.46], [5.39, 8.89, 17.46], [5.39, 7.62, 19.26], [3.59, 8.89, 19.26], [3.59, 6.35, 19.26], [3.63, 5.07, 20.97], [5.41, 6.45, 21.12], [5.4, 9.01, 20.96], [5.42, 7.51, 22.94], [3.76, 8.8, 22.83], [3.49, 6.29, 22.79], [3.53, 4.97, 24.34], [5.4, 6.08, 24.55], [5.39, 8.6, 24.81], [0.11, 2.15, 44.54], [3.35, 5.86, 44.19], [2.17, 8.43, 44.04], [4.78, 3.39, 43.95], [5.9, 8.51, 43.81], [2.35, 3.58, 43.72], [0.45, 10.07, 43.62], [6.19, 2.74, 43.47], [2.48, 6.97, 43.36], [4.08, 9.75, 43.11], [5.62, 6.21, 43.16], [2.36, 1.27, 42.89], [1.18, 6.21, 42.79], [5.86, 1.38, 42.55], [7.05, 3.9, 42.67], [3.63, 7.44, 42.22], [2.69, 3.77, 41.44], [6.42, 7.37, 41.07], [0.57, 9.8, 41.07], [5.04, 5.11, 40.91], [4.03, 10.0, 40.8], [0.55, 5.1, 40.61], [2.27, 1.44, 40.49], [3.77, 4.33, 40.31], [0.16, 8.43, 40.23], [5.87, 1.18, 40.05], [4.17, 7.66, 39.93], [0.45, 2.76, 39.7], [1.43, 7.65, 39.63], [4.15, 2.96, 39.46], [2.86, 5.36, 39.43], [6.26, 9.01, 39.12], [0.04, 5.3, 38.24], [3.44, 8.96, 37.94], [2.15, 1.19, 37.9], [4.85, 6.62, 37.75], [5.86, 1.38, 37.67], [2.11, 6.62, 37.4], [0.44, 2.96, 37.31], [6.13, 5.86, 37.14], [2.54, 9.99, 37.05], [4.03, 2.73, 36.88], [5.71, 9.23, 36.79], [2.27, 4.31, 36.52], [1.25, 9.23, 36.44], [5.74, 4.51, 36.29], [7.04, 6.89, 36.26], [3.63, 0.38, 35.95], [2.67, 6.84, 35.07], [6.45, 0.33, 34.76], [0.56, 2.73, 34.73], [5.05, 8.16, 34.57], [4.03, 2.92, 34.5], [0.6, 8.16, 34.23], [2.27, 4.5, 34.13], [3.76, 7.4, 33.96], [0.17, 1.37, 33.88], [5.86, 4.27, 33.71], [4.19, 0.6, 33.61], [0.44, 5.85, 33.34], [1.45, 0.6, 33.27], [4.15, 6.04, 33.11], [2.86, 8.43, 33.08], [6.26, 1.92, 32.77], [0.04, 8.38, 31.89], [3.47, 1.85, 31.65], [2.22, 4.3, 31.54], [4.87, 9.72, 31.36], [5.87, 4.47, 31.32], [2.11, 9.71, 31.03], [0.47, 6.07, 30.99], [6.12, 8.9, 30.75], [2.57, 2.89, 30.76], [4.08, 5.76, 30.34], [5.77, 2.1, 30.47], [2.33, 7.39, 30.06], [1.27, 2.09, 30.24], [5.74, 7.52, 29.95], [7.05, 9.94, 29.89], [3.68, 3.39, 29.64], [2.56, 9.96, 28.69], [6.41, 3.31, 28.4], [0.62, 5.69, 28.62], [5.0, 0.97, 28.28], [3.94, 5.9, 27.8], [0.62, 1.11, 27.82], [2.07, 7.47, 27.7], [3.78, 0.12, 27.68], [0.37, 4.31, 27.8], [5.7, 7.19, 26.83], [4.1, 3.25, 27.27], [0.2, 8.87, 26.75], [1.7, 3.45, 27.52], [3.99, 8.84, 26.94], [3.2, 1.01, 26.44], [6.85, 4.96, 26.46]], "relaxed_positions_A": [[0.0, 10.16, 6.92], [1.8, 1.23, 6.66], [1.8, 3.86, 6.66], [1.8, 2.54, 8.31], [0.0, 3.8, 8.49], [0.0, 1.27, 8.49], [7.18, 0.0, 10.36], [1.8, 1.27, 10.29], [1.8, 3.82, 10.29], [1.8, 2.54, 12.07], [0.0, 3.81, 12.07], [0.0, 1.27, 12.07], [0.0, 0.0, 13.87], [1.8, 1.27, 13.87], [1.8, 3.81, 13.87], [1.8, 2.54, 15.67], [0.0, 3.81, 15.67], [0.0, 1.27, 15.67], [0.0, 0.0, 17.46], [1.8, 1.27, 17.46], [1.8, 3.81, 17.46], [1.8, 2.54, 19.26], [0.0, 3.81, 19.26], [0.0, 1.27, 19.26], [7.15, 10.16, 21.11], [1.85, 1.35, 20.99], [1.72, 3.89, 21.15], [1.7, 2.5, 22.78], [6.93, 3.68, 22.98], [0.18, 1.12, 22.92], [7.16, 9.85, 24.83], [0.46, 1.32, 25.7], [1.86, 3.69, 24.49], [0.0, 5.08, 6.92], [1.8, 6.31, 6.66], [1.8, 8.94, 6.66], [1.8, 7.62, 8.31], [0.0, 8.88, 8.49], [0.0, 6.35, 8.49], [7.18, 5.08, 10.36], [1.8, 6.35, 10.29], [1.8, 8.9, 10.29], [1.8, 7.62, 12.07], [0.0, 8.89, 12.07], [0.0, 6.35, 12.07], [0.0, 5.08, 13.87], [1.8, 6.35, 13.87], [1.8, 8.89, 13.87], [1.8, 7.62, 15.67], [0.0, 8.89, 15.67], [0.0, 6.35, 15.67], [0.0, 5.08, 17.46], [1.8, 6.35, 17.46], [1.8, 8.89, 17.46], [1.8, 7.62, 19.26], [0.0, 8.89, 19.26], [0.0, 6.35, 19.26], [7.14, 5.1, 20.99], [1.8, 6.46, 20.98], [1.8, 8.99, 21.17], [1.81, 7.68, 22.85], [7.08, 8.74, 22.84], [0.19, 6.25, 22.88], [0.24, 4.99, 24.53], [1.89, 6.23, 24.94], [1.87, 9.01, 24.5], [3.59, 10.16, 6.92], [5.39, 1.23, 6.66], [5.39, 3.86, 6.66], [5.39, 2.54, 8.31], [3.59, 3.8, 8.49], [3.59, 1.27, 8.49], [3.59, 0.0, 10.36], [5.39, 1.27, 10.29], [5.39, 3.82, 10.29], [5.39, 2.54, 12.07], [3.59, 3.81, 12.07], [3.59, 1.27, 12.07], [3.59, 0.0, 13.87], [5.39, 1.27, 13.87], [5.39, 3.81, 13.87], [5.39, 2.54, 15.67], [3.59, 3.81, 15.67], [3.59, 1.27, 15.67], [3.59, 0.0, 17.46], [5.39, 1.27, 17.46], [5.39, 3.81, 17.46], [5.39, 2.54, 19.26], [3.59, 3.81, 19.26], [3.59, 1.27, 19.26], [3.61, 10.17, 21.07], [5.29, 1.4, 21.26], [5.41, 4.0, 20.85], [5.31, 2.35, 23.2], [3.72, 3.72, 22.68], [3.26, 1.16, 23.18], [3.73, 9.89, 24.73], [5.38, 0.87, 24.52], [4.78, 3.48, 25.0], [3.59, 5.08, 6.92], [5.39, 6.31, 6.66], [5.39, 8.94, 6.66], [5.39, 7.62, 8.31], [3.59, 8.88, 8.49], [3.59, 6.35, 8.49], [3.59, 5.08, 10.36], [5.39, 6.35, 10.29], [5.39, 8.9, 10.29], [5.39, 7.62, 12.07], [3.59, 8.89, 12.07], [3.59, 6.35, 12.07], [3.59, 5.08, 13.87], [5.39, 6.35, 13.87], [5.39, 8.89, 13.87], [5.39, 7.62, 15.67], [3.59, 8.89, 15.67], [3.59, 6.35, 15.67], [3.59, 5.08, 17.46], [5.39, 6.35, 17.46], [5.39, 8.89, 17.46], [5.39, 7.62, 19.26], [3.59, 8.89, 19.26], [3.59, 6.35, 19.26], [3.63, 5.08, 20.99], [5.4, 6.46, 21.12], [5.4, 9.04, 20.94], [5.42, 7.49, 22.98], [3.77, 8.79, 22.83], [3.48, 6.28, 22.8], [3.53, 4.96, 24.34], [5.4, 6.05, 24.54], [5.38, 8.56, 24.84], [0.09, 2.15, 44.58], [3.34, 5.86, 44.22], [2.16, 8.43, 44.07], [4.77, 3.39, 43.98], [5.89, 8.5, 43.84], [2.34, 3.58, 43.75], [0.44, 10.06, 43.65], [6.18, 2.74, 43.51], [2.47, 6.97, 43.39], [4.07, 9.75, 43.14], [5.61, 6.21, 43.19], [2.35, 1.27, 42.92], [1.16, 6.21, 42.82], [5.84, 1.38, 42.58], [7.04, 3.9, 42.7], [3.61, 7.43, 42.25], [2.68, 3.77, 41.47], [6.41, 7.37, 41.1], [0.55, 9.8, 41.1], [5.03, 5.11, 40.94], [4.01, 10.0, 40.83], [0.54, 5.1, 40.64], [2.25, 1.44, 40.52], [3.76, 4.33, 40.34], [0.15, 8.43, 40.26], [5.86, 1.18, 40.08], [4.16, 7.66, 39.96], [0.44, 2.76, 39.73], [1.42, 7.65, 39.66], [4.14, 2.96, 39.49], [2.84, 5.35, 39.46], [6.24, 9.0, 39.15], [0.03, 5.3, 38.27], [3.43, 8.96, 37.97], [2.14, 1.19, 37.93], [4.84, 6.62, 37.78], [5.85, 1.38, 37.7], [2.1, 6.61, 37.43], [0.42, 2.95, 37.34], [6.12, 5.86, 37.17], [2.52, 9.99, 37.08], [4.02, 2.73, 36.91], [5.69, 9.23, 36.82], [2.25, 4.3, 36.55], [1.24, 9.23, 36.48], [5.73, 4.5, 36.32], [7.03, 6.89, 36.29], [3.62, 0.38, 35.98], [2.66, 6.84, 35.1], [6.43, 0.33, 34.79], [0.55, 2.72, 34.76], [5.03, 8.15, 34.6], [4.02, 2.92, 34.53], [0.58, 8.16, 34.26], [2.26, 4.49, 34.16], [3.75, 7.39, 33.99], [0.16, 1.37, 33.91], [5.85, 4.27, 33.74], [4.17, 0.6, 33.64], [0.43, 5.84, 33.38], [1.44, 0.6, 33.3], [4.14, 6.04, 33.14], [2.84, 8.43, 33.11], [6.24, 1.92, 32.8], [0.03, 8.38, 31.92], [3.45, 1.84, 31.65], [2.2, 4.3, 31.56], [4.85, 9.72, 31.36], [5.87, 4.48, 31.33], [2.1, 9.71, 31.07], [0.46, 6.07, 31.03], [6.11, 8.9, 30.78], [2.55, 2.89, 30.78], [4.07, 5.75, 30.43], [5.75, 2.09, 30.51], [2.32, 7.37, 30.08], [1.25, 2.1, 30.25], [5.73, 7.51, 29.97], [7.04, 9.94, 29.91], [3.67, 3.4, 29.66], [2.56, 9.96, 28.71], [6.41, 3.31, 28.42], [0.57, 5.72, 28.61], [5.0, 0.98, 28.29], [3.94, 5.88, 27.77], [0.6, 1.1, 27.86], [2.09, 7.47, 27.75], [3.78, 0.13, 27.69], [0.36, 4.31, 27.81], [5.72, 7.16, 26.9], [4.1, 3.26, 27.3], [0.22, 8.86, 26.76], [1.69, 3.46, 27.54], [4.01, 8.85, 26.95], [3.2, 1.01, 26.43], [6.83, 4.93, 26.45]], "largest_force_eV_per_A": 0.057}, "notes_on_the_results": {"warnings": ["The joined cell has rearranged, moving an atom of O in ZrO₂ by 1.7 Å, and another search could end elsewhere.", "The crystals have begun to react or mix, and the values include that. These atoms have lost at least half of their shortest bonds to their own crystal, and are bonded to the other: 1 O of ZrO₂ (from Zr to La)."]}, "run_times": ["structure search with the learned potential PET-MAD and D3 (228 atoms): 769 s on 16 vCPUs (AMD EPYC).", "r²SCAN+rVV10 potentials and edges of a bulk crystal in our DFT code, 2 runs (3 to 32 atoms): 3 to 19 s each on 16 vCPUs (AMD EPYC, Intel Xeon).", "HSE06 band edges of a bulk crystal in our DFT code (3 atoms): 7 s on 16 vCPUs (Intel Xeon).", "HSE06 band edges of a bulk crystal in our DFT code (32 atoms): 12 s on 60 vCPUs (AMD EPYC).", "r²SCAN+rVV10 relaxation of a slab in our DFT code, 3 runs (96 to 228 atoms): 70 to 584 s each on 16 vCPUs (AMD EPYC).", "r²SCAN+rVV10 single point of a slab in our DFT code, 3 runs (96 to 228 atoms): 51 to 280 s each on 16 vCPUs (AMD EPYC)."]}